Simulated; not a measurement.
{"subject": "Segregation of N to the Σ5 (210)[001] symmetric tilt boundary of W (bcc)", "series": ["Guests at the Σ5 (210)[001] symmetric tilt boundary of W (bcc), in which the guest changes", "N at the grain boundaries of W (bcc), in which the boundary changes", "N at the Σ5 (210)[001] symmetric tilt boundary of bcc metals, in which the host changes"], "method": "Plane-wave PAW r²SCAN, at a cutoff of 510 eV, with no spin–orbit coupling, zero-point energy or entropy. The periodic cell has 146 sites and one guest for every 0.90 nm² of the boundary, 7.1 Å from its images. Its size is fixed, and its second boundary, whose atoms are held, is 13.2 Å away. The learned potential PET-MAD proposed forms at the boundary from 94 starts. r²SCAN relaxed 7 of those forms, mostly the likeliest to be lowest. The perfect crystal, in a cell of 128 sites, was searched likewise. The starts had the guest both on sites and in holes, and an atom that it replaces goes to the perfect crystal. A guest beside a vacancy wasn't tried, and a large one may lie lower there. Relaxations ran to 0.015 eV/Å, looser than the program's default, on 4 k-points with a Gaussian smearing of 0.25 eV. Each energy is a single point on 24 k-points, at a smearing of 0.15 eV, with a search for lower electronic states, extrapolated to no smearing. In those the program solves a few k-points and interpolates to the rest, which isn't its default, and the search's trials take a coarser mesh. The other cells' meshes are about as dense. The other methods are such single points on r²SCAN's lowest structures, scaled to their own volume of W: PBEsol (480 eV, lengths × 0.9952) and RPBE (480 eV, lengths × 1.0091). Neighbours are an element's atoms up to 1.25 times as far as its nearest. A segregation energy is a form's energy less that of the guest's lowest form in the perfect crystal, so a negative one means that the boundary binds it. Whether the guest would dissolve or precipitate isn't tested.", "known_errors": "In our tests on 14 cases in metals, twice the area moved the lowest segregation energy by 0.04 eV on average (6% of the mean size, and at most 0.20 eV), and the change in the work of separation by 0.05 eV on average (5% of the mean size, and at most 0.39 eV). Harder searches on other potentials found a form over 0.05 eV lower, in the bulk or at the boundary, in none of 40 random cases, and on the faces in 1 of 40.", "lab_check": "This sort missed its lab check, of segregation energies in metals. Differences between guests' enthalpies in one metal were off by 0.43 eV, or 139% of their measured size. The median of three of our higher-energy boundaries stood for a polycrystal. Ours is the lowest site's energy at 0 K, while a measurement is made hot, and averages over many sites.", "clean_boundary": {"method": "r²SCAN", "crystal": "bcc", "sigma": 5, "disorientation_deg": 36.87, "energy_J_m2": 2.856, "excess_volume_A": 0.3, "work_of_separation_J_m2": 5.21, "roomiest_hole_radius_A": 2.09, "roomiest_hole_radius_in_the_bulk_A": 1.77, "repeat_in_coincidence_cells": 4, "found_by": "A search of 7,752 trials on interatomic potentials, ranked by the learned PET-MAD, varied the grains' slide, the boundary's number of atoms and its repeat, at the crystal's composition. r²SCAN relaxed the lowest candidates, and this is the lowest of those that ended soundly, or the simplest that ties with it. Another form lies within 3% of its energy."}, "in_the_perfect_crystal": [{"form": "interstitial", "r²SCAN": {"nearest_site_of_the_clean_cell_A": 1.58, "guest_to_neighbours_A": {"W": [1.91, 1.91, 2.21, 2.21, 2.21, 2.21]}, "guest_Voronoi_volume_A3": 9.4, "largest_move_of_the_host_A": 0.33, "guest_Bader_charge_e": -1.66}}, {"form": "in place of W", "r²SCAN": {"site_without_the_guest": {"neighbours": "14 W at a mean 2.92 Å", "Voronoi_volume_A3": 15.9}, "guest_off_that_site_A": 1.36, "guest_to_neighbours_A": {"W": [2.04, 2.14, 2.14, 2.14, 2.14]}, "guest_Voronoi_volume_A3": 13.1, "largest_move_of_the_host_A": 0.23, "guest_Bader_charge_e": -1.5, "above_the_lowest_eV": 0.93}}], "at_the_boundary": [{"form": "interstitial, 1.0 Å from the plane", "such_places_per_nm2": 2.23, "r²SCAN": {"nearest_site_of_the_clean_cell_A": 1.69, "guest_to_neighbours_A": {"W": [2.02, 2.05, 2.06, 2.09, 2.09]}, "guest_Voronoi_volume_A3": 11.2, "largest_move_of_the_host_A": 0.36, "guest_Bader_charge_e": -1.58, "segregation_energy_eV": -2.95}}, {"form": "interstitial, 0.7 Å from the plane", "such_places_per_nm2": 2.23, "r²SCAN": {"nearest_site_of_the_clean_cell_A": 1.93, "guest_to_neighbours_A": {"W": [2.11, 2.11, 2.12, 2.13, 2.17, 2.21]}, "guest_Voronoi_volume_A3": 10.1, "largest_move_of_the_host_A": 0.27, "guest_Bader_charge_e": -1.66, "segregation_energy_eV": -2.89}}, {"form": "interstitial, 0.6 Å from the plane", "such_places_per_nm2": 2.23, "r²SCAN": {"nearest_site_of_the_clean_cell_A": 1.72, "guest_to_neighbours_A": {"W": [2.1, 2.11, 2.12, 2.13, 2.17, 2.21]}, "guest_Voronoi_volume_A3": 10.1, "largest_move_of_the_host_A": 0.62, "guest_Bader_charge_e": -1.66, "segregation_energy_eV": -2.85}}, {"form": "interstitial, 0.5 Å from the plane", "such_places_per_nm2": 2.23, "r²SCAN": {"nearest_site_of_the_clean_cell_A": 1.75, "guest_to_neighbours_A": {"W": [2.04, 2.08, 2.09, 2.16, 2.16]}, "guest_Voronoi_volume_A3": 11.2, "largest_move_of_the_host_A": 0.31, "guest_Bader_charge_e": -1.57, "segregation_energy_eV": -2.76}}, {"form": "interstitial, 0.5 Å from the plane", "such_places_per_nm2": 2.23, "r²SCAN": {"nearest_site_of_the_clean_cell_A": 1.72, "guest_to_neighbours_A": {"W": [2.04, 2.09, 2.09, 2.16, 2.16]}, "guest_Voronoi_volume_A3": 11.2, "largest_move_of_the_host_A": 0.56, "guest_Bader_charge_e": -1.58, "segregation_energy_eV": -2.74}}, {"form": "interstitial, 1.8 Å from the plane", "such_places_per_nm2": 2.23, "r²SCAN": {"nearest_site_of_the_clean_cell_A": 1.53, "guest_to_neighbours_A": {"W": [2.04, 2.05, 2.08, 2.08, 2.13]}, "guest_Voronoi_volume_A3": 11.3, "largest_move_of_the_host_A": 0.88, "guest_Bader_charge_e": -1.57, "segregation_energy_eV": -2.35}}], "lowest_form": {"segregation_energy_eV": {"r²SCAN": -2.95, "PBEsol": -2.84, "RPBE": -2.76}, "agreement": "The methods agree on the sign. In r²SCAN, PBEsol and RPBE the boundary binds the guest. They span 0.19 eV, or 6% of the largest."}, "cohesion": {"method": "The cell is parted at the weakest cut that was found for the clean boundary (others may be as weak) by 13 Å of vacuum, with a dipole correction, and relaxed. The change in the work of separation is the guest's energy on the faces less that in its lowest form at the boundary (Rice and Wang's measure), so a positive one strengthens it and a negative one embrittles it. This is ideal brittle parting, with no plasticity, and it matters only as far as the guest gathers there. r²SCAN relaxed 3 of the potential's forms on the faces. Places that would also send a loosely bound W atom of the face to the perfect crystal aren't counted.", "lab_check": "This sort passed its lab check, of the sign of a guest's effect on cohesion in metals. Most of those measurements are loose, and the size of the change is unchecked.", "with_the_guest_in_its_lowest_form_on_or_just_under_either_face": {"form": "added, 0.4 Å beyond the outermost plane of a face", "r²SCAN": {"guest_to_neighbours_A": {"W": [1.94, 1.96, 2.14]}, "largest_move_of_the_host_A": 0.11, "guest_Bader_charge_e": -1.38, "change_in_work_function_eV": 0.11, "segregation_energy_eV": -4.13}, "change_in_work_of_separation_eV_per_guest": {"r²SCAN": -1.19, "PBEsol": -1.02, "RPBE": -1.25}, "at_this_coverage": {"r²SCAN": {"J_m2": -0.21, "percent_of_the_clean_work": -4.1}}, "agreement": "The methods agree on the sign. In r²SCAN, PBEsol and RPBE it lowers the work of separation of the boundary. They span 0.23 eV, or 18% of the largest."}, "with_the_guest_left_where_that_cut_finds_it": {"form": "added, 1.0 Å beyond the outermost plane of a face", "r²SCAN": {"guest_to_neighbours_A": {"W": [1.93, 1.95, 2.13]}, "largest_move_of_the_host_A": 0.11, "guest_Bader_charge_e": -1.36, "change_in_work_function_eV": 0.2, "segregation_energy_eV": -3.83}, "change_in_work_of_separation_eV_per_guest": {"r²SCAN": -0.88, "PBEsol": -0.74, "RPBE": -0.97}, "at_this_coverage": {"r²SCAN": {"J_m2": -0.16, "percent_of_the_clean_work": -3.0}}, "agreement": "The methods agree on the sign. In r²SCAN, PBEsol and RPBE it lowers the work of this parting, which isn't the easiest. They span 0.23 eV, or 24% of the largest."}}, "structure": {"about": "The lowest form at the boundary, relaxed in r²SCAN, in Å, from the guest outwards. The boundary is normal to z.", "cell": [[12.676, 0.0, 0.0], [0.0, 7.086, 0.0], [0.0, 0.0, 26.468]], "atoms": "N 0.00 0.00 0.00; W -0.01 1.97 -0.45; W 1.33 -0.72 1.39; W -1.37 -0.68 1.38; W -1.56 -0.30 -1.36; W 1.56 -0.30 -1.36; W 0.00 -2.43 -2.14; W -1.65 -3.00 -0.06; W 1.64 -3.01 -0.07; W 0.01 0.45 -3.48; W -0.02 -0.17 3.55; W 1.61 1.92 2.59; W -1.65 1.92 2.59; W -0.01 -3.05 2.06; W -3.15 1.85 -0.52; W 3.15 1.85 -0.54; W 3.80 -0.47 0.94; W -3.85 -0.45 0.95; W -1.58 2.54 -2.74; W 1.59 2.54 -2.75; W -3.18 -2.37 -2.13; W 3.18 -2.37 -2.13; W 3.13 -0.21 3.47; W -3.17 -0.21 3.48; W -3.16 0.47 -3.51; W 3.17 0.47 -3.52; W -1.58 -1.67 -4.21; W 1.60 -1.67 -4.22; W 3.15 -2.99 2.06; W -3.18 -2.98 2.06; W 4.75 -0.21 -1.52; W -4.75 -0.22 -1.51; W 1.55 -2.35 4.14; W -1.59 -2.34 4.14; W -0.02 2.61 4.80; W 4.77 -3.01 -0.07; W -4.78 -2.99 -0.07; W 4.78 1.82 2.44; W -4.81 1.83 2.45; W 1.57 0.49 5.54; W -1.61 0.50 5.55; W 0.01 3.28 -4.89; W -1.58 1.17 -5.61; W 1.60 1.17 -5.62; W -4.76 2.58 -2.78; W 4.76 2.58 -2.79; W 3.15 2.59 4.76; W -3.19 2.59 4.77; W 6.32 -0.58 0.65; W 0.01 -0.95 -6.33; W -0.02 -1.65 6.27; W -4.75 -1.67 -4.26; W 4.76 -1.67 -4.27; W -6.34 1.90 -0.57; W 4.73 -2.36 4.10; W -3.17 3.29 -4.90; W 3.18 3.29 -4.91; W -4.76 -2.36 4.11; W 6.34 -2.36 -2.15; W 6.32 -0.26 3.29; W -3.16 -0.95 -6.35; W 3.15 -1.65 6.23; W 3.18 -0.95 -6.36; W -3.19 -1.65 6.24; W 4.74 0.49 5.48; W 6.33 -2.94 2.03; W -6.34 0.48 -3.54; W -4.78 0.49 5.48; W -4.75 1.18 -5.64; W 4.76 1.18 -5.66; W -0.03 1.20 7.67; W -1.57 -3.07 -6.99; W 1.60 -3.08 -7.00; W 1.56 3.31 6.92; W -1.61 3.31 6.92; W 0.01 1.86 -7.71; W 6.32 2.57 4.71; W 3.15 1.19 7.62; W -3.19 1.19 7.63; W 1.56 -0.93 8.36; W -3.16 1.87 -7.73; W -1.61 -0.93 8.37; W 3.19 1.87 -7.76; W -1.57 -0.24 -8.46; W 1.60 -0.23 -8.47; W -6.33 3.29 -4.93; W 4.73 3.31 6.88; W 6.32 -1.65 6.19; W -4.78 3.31 6.89; W -4.74 -3.07 -7.04; W -6.33 -0.94 -6.37; W 4.76 -3.07 -7.06; W 0.00 -2.38 -9.10; W -0.03 -3.06 9.06; W 4.73 -0.93 8.33; W -4.77 -0.93 8.34; W -4.74 -0.22 -8.50; W 4.77 -0.21 -8.53; W -3.14 -2.37 -9.12; W 6.32 1.18 7.59; W 3.17 -2.37 -9.14; W 3.15 -3.06 9.00; W -3.20 -3.06 9.03; W 1.55 1.89 9.76; W -1.61 1.89 9.78; W -1.57 2.56 -9.72; W -6.33 1.88 -7.78; W 1.59 2.57 -9.75; W -0.03 -0.20 10.53; W 0.04 0.45 -10.67; W 3.15 -0.22 10.47; W 4.73 1.88 9.71; W -3.20 -0.21 10.49; W -4.77 1.88 9.72; W -3.17 0.48 -10.72; W -4.69 2.59 -9.85; W 3.22 0.52 -10.77; W 4.76 2.62 -9.94; W -6.32 -2.36 -9.15; W 6.32 -3.06 8.98; W -1.57 -1.70 -11.17; W 1.57 -1.74 -11.18; W 1.57 -2.36 11.13; W -1.62 -2.35 11.14; W 6.31 -0.23 10.45; W -0.02 2.62 11.94; W -4.72 -1.73 -11.18; W -0.13 2.93 -11.92; W 4.75 -1.77 -11.20; W 4.74 -2.37 11.10; W -4.80 -2.36 11.11; W 3.16 2.58 11.75; W 6.33 0.56 -10.81; W -3.25 2.60 11.84; W -2.70 2.93 -12.09; W 2.37 2.82 -12.24; W 1.52 0.52 12.77; W -1.59 0.56 12.80; W 0.00 -1.77 13.20; W 4.71 0.45 12.67; W 6.31 2.56 11.71; W -4.76 0.48 12.71; W 3.17 -1.74 13.18; W -3.21 -1.73 13.18; W -5.23 2.93 -12.38; W 4.87 2.93 -12.56; W 6.31 -1.70 13.17"}, "run_times": ["relaxations with the learned potential PET-MAD, which propose the guest's sites, 4 runs (128 to 146 atoms): 81 to 270 s each on 16 vCPUs (AMD EPYC, Intel Xeon).", "r²SCAN relaxation, 3 runs (128 to 129 atoms): 126 to 287 s each on 8 vCPUs (AMD EPYC).", "r²SCAN single point, with a search for lower electronic states, in the DFT code, 3 runs (128 to 129 atoms): 486 to 1,321 s each on 16 vCPUs (AMD EPYC, Intel Xeon).", "PBEsol stresses of the perfect crystal, for its lattice, in the DFT code (1 atoms): 4 s on 16 vCPUs (AMD EPYC).", "PBEsol single point, with a search for lower electronic states, in the DFT code, 6 runs (129 to 147 atoms): 17 to 45 s each on one H100.", "PBEsol single point, with a search for lower electronic states, in the DFT code (128 atoms): 142 s on 16 vCPUs (Intel Xeon).", "RPBE stresses of the perfect crystal, for its lattice, in the DFT code (1 atoms): 5 s on 16 vCPUs (AMD EPYC).", "RPBE single point, with a search for lower electronic states, in the DFT code, 7 runs (128 to 147 atoms): 15 to 42 s each on one H100.", "r²SCAN relaxation, 5 runs (146 atoms): 218 to 1,519 s each on 16 vCPUs (Intel Xeon).", "r²SCAN relaxation, 14 runs (145 to 147 atoms): 12 to 28 s each on one H100.", "r²SCAN single point, with a search for lower electronic states, in the DFT code, 10 runs (146 to 147 atoms): 44 to 95 s each on one H100."]}